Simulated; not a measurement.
{"formula": "Ni2PTe2", "space_group": "P6_3/mmc", "property": "plasma frequency and Fermi velocity", "method": {"name": "r²SCAN+rVV10", "program": "The DFT code and BoltzTraP2 26.3.1", "known_error": "In our tests on 28 metals, its plasma frequencies missed the measured ones by 13% in the median and were mostly too high, most of all in the magnets Fe and FeSn, at 1.7 and 2.6 times the measured."}, "notes": ["BoltzTraP2 interpolated the bands from 280 irreducible k-points. The sums over the Fermi surface are at 300 K, without spin–orbit coupling. The plasma frequency is Drude's, unscreened. All electrons are taken to have one mean free path λ, which isn't calculated. Correlations that make electrons heavier are left out."], "values": {"plasma_frequency_eV": 5.03, "rms_fermi_velocity_1e5_m_per_s": 6.17, "resistivity_times_mean_free_path_1e-16_ohm_m2": 12.6, "lowest_plasma_frequency_eV": 1.36, "highest_plasma_frequency_eV": 6.09, "resistivity_times_mean_free_path_along_best_axis_1e-16_ohm_m2": 8.68, "resistivity_times_mean_free_path_along_worst_axis_1e-16_ohm_m2": 139}, "structure": {"cell": {"a": 3.565, "c": 17.787}, "sites": [["Ni", "4e", 0, 0, 0.1837], ["P", "2c", "1/3", "2/3", 0.25], ["Te", "4f", "1/3", "2/3", 0.6014]], "relaxed_in": "r²SCAN+rVV10", "starting_structure": "a guess, made by putting other elements into another crystal's structure, and relaxing or resizing it with learned potentials"}, "ground_state": {"method": "r²SCAN+rVV10", "program": "dft", "energy_above_hull_meV_per_atom": 79, "magnetic_order": "none"}, "notes_on_the_results": {"notes": ["The plasma frequency is 6.09 eV in the ab plane and 1.36 along c, with a root mean square of 5.03. On their own k-mesh, these sums have 0.50 states per eV and atom at the Fermi level.", "The resistivity times λ is 8.68 × 10⁻¹⁶ Ω m² in the ab plane and 139 along c, with a harmonic mean of 12.6."]}, "run_times": {"this_property": ["r²SCAN+rVV10 single point with band energies (10 atoms, 363 k-points, bands at 42 k-points): 13 s on 4 vCPUs (AMD EPYC).", "r²SCAN+rVV10 single point with band energies, 4 runs (10 atoms, 363 k-points): from 9 s (bands at 111 k-points) to 14 s (bands at 320 k-points) on 16 vCPUs (AMD EPYC), summing to 51 s.", "BoltzTraP2, band interpolation and Boltzmann transport, 3 runs (10 atoms, 10 bands): from 6 s (42 irreducible k-points) to 6 s (280 irreducible k-points) on 4 vCPUs (AMD EPYC), summing to 18 s.", "Together these used 16 vCPU-minutes."]}}